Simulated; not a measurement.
{"formula": "Ra2NpN3", "space_group": "Cmme", "property": "effective masses", "method": {"name": "r²SCAN without spin–orbit coupling or phonons, as the bare bands' conductivity masses, averaged over each edge's carriers at 300 K", "program": "The DFT code and BoltzTraP2 26.3.1", "known_error": "We have no test on magnets or on f bands, whose masses depend strongly on the functional."}, "notes": ["A carrier's mass is the harmonic mean over directions.", "The distance to the next band is the least at one k-point, among the states within 0.1 eV of the edge.", "The moments are held in their order, which a real crystal may have lost at 300 K. Another order, even of nearly the same energy, can halve or double a heavy mass.", "In reality an actinide's 5f bands are much changed by spin–orbit coupling and by correlation, which are left out, so the figures for any edge that is made of them are only a rough guide.", "The remaining notes are on the crystal's structure and ground state.", "Nearly all the compounds of Ra from which the hull is built are copies of like elements' compounds, so a missing competing phase is likelier than usual.", "A partly filled 5f shell has several states in r²SCAN, and a calculation can end in one that is up to 0.1 eV per atom above the lowest, with another gap and another ranking of the magnetic orders.", "The ground state's moments on neptunium are the spins alone, without the orbital moments that spin–orbit coupling brings. The real moments on neptunium, and their order, may be quite different, or they may vanish.", "r²SCAN puts the filled 5f levels of neptunium too high and the empty ones too low, so the real gap may be much wider than r²SCAN's.", "The ground state's band edges weren't searched for again with spin–orbit coupling, so its gap with that may be too wide. The ground state's two gaps alone don't show whether spin–orbit coupling has inverted the bands.", "With spin–orbit coupling a gap in r²SCAN is usually too narrow, unless the bands are inverted, so it needn't be nearer the real one than the gap without.", "r²SCAN can choose the wrong magnetic order, or give one to a crystal that really has none."], "caution": "Some of these results are doubtful; see the notes after them.", "values": {"electron_mass_mₑ": 2.5, "electron_masses_by_direction_mₑ": {"along c": 1.9, "along a": 2.7, "along b": 3.1}, "electron_density_of_states_mass_mₑ": 2.3, "effective_density_of_conduction_states_at_300_K_per_cm3": 8.8e+19, "distance_to_the_next_conduction_band_of_its_spin_eV": 0.27, "hole_mass_mₑ": 1.9, "hole_masses_by_direction_mₑ": {"along b": 1.2, "along a": 1.4, "along c": 35}, "hole_density_of_states_mass_mₑ": 3.1, "effective_density_of_valence_states_at_300_K_per_cm3": 1.4e+20, "distance_to_the_next_valence_band_of_its_spin_eV": 0.01}, "structure": {"cell": {"a": 6.232, "b": 14.044, "c": 6.138}, "sites": [["Ra", "8m", 0, 0.0993, 0.2381], ["Np", "4g", 0, 0.25, 0.755], ["N", "4e", 0.25, 0.25, 0], ["N", "8m", 0, 0.111, 0.7335]], "relaxed_in": "r²SCAN", "starting_structure": "a guess, made by putting other elements into another crystal's structure, with its cell estimated from like compounds, by learned potentials and a fit to DFT's volumes"}, "ground_state": {"method": "r²SCAN", "program": "dft", "energy_above_hull_meV_per_atom": 0, "magnetic_order": "antiferromagnetic"}, "notes_on_the_results": {"notes": ["HSE06 puts a band edge in another valley, so the masses may differ from these.", "The gap of these bands, 0.39 eV, is well under HSE06's, 1.01, so their edges may be other states than the real ones, or have other shapes.", "The magnetic cell is twice as large as the crystal's primitive cell. That folds the bands, so the next band can be the same one, brought from another wavevector."]}, "run_times": {"this_property": ["r²SCAN single point with band energies, 5 runs (24 atoms, 80 k-points, spin-polarised): from 2.3 min (bands at 28 k-points) to 5.7 min (bands at 320 k-points) on 16 vCPUs, summing to 18 min.", "BoltzTraP2, band interpolation and Boltzmann transport (24 atoms, 18 bands, 295 irreducible k-points): 6 s on 4 vCPUs (AMD EPYC).", "Together these used 4.7 vCPU-hours."]}}